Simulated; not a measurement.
{"subject": "Diffusion of Mo's own atoms along the Σ19 (116)[1-10] symmetric tilt boundary of Mo (bcc)", "series": ["Solutes and the host's own atoms diffusing along the Σ19 (116)[1-10] symmetric tilt boundary of Mo (bcc), in which the moving element changes", "Diffusion of the host's own atoms along grain boundaries of Mo (bcc), in which the boundary changes", "Diffusion of the host's own atoms along the Σ19 (116)[1-10] symmetric tilt boundary of metals, in which the host changes"], "method": "Plane-wave PAW r²SCAN, at a cutoff of 450 eV, with no spin–orbit coupling, zero-point energy, tunnelling or entropy. The periodic cell has 108 sites and one defect, 8.2 Å from its images. Its size is fixed, as are the atoms at its second boundary, 14.1 Å away. The perfect crystal's cell has 128 sites, and meshes that are about as dense. A learned potential proposed the defect's forms and the hops between them, some of several atoms at once, within about 4.5 Å of the boundary. An optimiser of ours then relaxed on r²SCAN's forces the forms that might be lowest, and the forms and saddles of the lowest routes, aiming at 0.03 eV/Å, on 6 k-points and with a Gaussian smearing of 0.25 eV. Those runs had no spin. Each relaxed hop was traced from end to end, in steps that move no atom by more than about 1 Å, so a short one may have no points but its ends and its top. No frequencies were calculated. Each energy is a single point on 32 k-points, with a search for lower electronic states, extrapolated from a smearing of 0.15 eV. There the program solves a few k-points and interpolates to the rest, and the search's trials take a coarser mesh. The other methods are such single points on r²SCAN's deciding structures, on 32 k-points, scaled to their own volume of Mo: PBEsol (300 eV, lengths × 0.9932) and RPBE (300 eV, lengths × 1.008). Lengths, charges and moments are r²SCAN's. A route is a chain of hops that carries the defect on without end, at least partly along the named direction, and its migration barrier is its highest point over that defect's lowest form. An activation energy adds the cost of forming that defect, with the host's atoms taken from or given to the perfect crystal.", "known_errors": "In random cases without a gap, a second search, twice as hard and on another potential, changed the easiest direction's value by 0.03 eV on average (2% of the mean value), and by over 0.1 eV in 4 of 32, and the other direction's by 0.02 eV on average (1% of the mean value), and by over 0.1 eV in 3 of 32. In tests, mostly of metals' grain boundaries, a new search in a cell of about twice the area changed the easiest direction's value by 0.15 eV on average (8% of the mean value), and by over 0.1 eV in 7 of 12, and the other direction's by 0.13 eV on average (6% of the mean value), and by over 0.1 eV in 3 of 11. One ordered boundary or interface at 0 K isn't a real one, which is more disordered and has many routes.", "lab_check": "This sort missed its lab check, of activation energies in metals. Differences between guests in one metal were off by 0.41 eV, or 148% of their measured size. Differences between metals' self-diffusion were off by 0.50 eV, or 54% of their measured size. Most guests' measurements are of the triple product, which includes segregation, and were compared with the route's top over the guest in the perfect crystal. The median of three of our higher-energy boundaries stood for a polycrystal. Each was taken in its easiest direction, though a real polycrystal needs the harder ones too.", "clean_boundary": {"method": "r²SCAN", "crystal": "bcc", "sigma": 19, "disorientation_deg": 26.53, "energy_J_m2": 2.155, "excess_volume_A": 0.3, "work_of_separation_J_m2": 4.65, "roomiest_hole_radius_A": 2.23, "roomiest_hole_radius_in_the_bulk_A": 1.76, "repeat_in_coincidence_cells": 1, "found_by": "A search of 2,052 trials on interatomic potentials, ranked by the learned PET-MAD, varied the grains' slide, the boundary's number of atoms and its repeat, at the crystal's composition. r²SCAN relaxed the lowest candidates, and this is the lowest of those that ended soundly, or the simplest that ties with it. Another form lies within 3% of its energy."}, "doubts": ["Some of these results are doubtful; see the notes after them."], "in_the_perfect_crystal": [{"defect": "the Mo vacancy", "searched": {"PET-MAD": {"starts": 5, "forms": 1, "paths": 2}, "r²SCAN": {"forms": 1, "paths": 1}}, "forms": [{"form": "A", "emptiest_Mo_site_before_it_was_emptied": {"neighbours_A": {"Mo": [2.73, 2.73, 2.73, 2.73, 2.73, 2.73, 2.73, 2.73, 3.15, 3.15, 3.15, 3.15, 3.15, 3.15]}, "next_atom_beyond_those_A": 4.46, "Voronoi_volume_A3": 15.6}, "nearest_atom_to_that_site_now_A": 2.71, "over_the_lowest_form_eV": {"r²SCAN": 0.0}}], "formation_energy_eV": {"r²SCAN": 3.06, "PBEsol": 2.98, "RPBE": 2.76}, "main_hops": [{"hop": 1, "between_forms": ["A", "A"], "atoms_that_move_A": [["Mo", 2.7]], "Mo_at_the_top": {"neighbours_A": {"Mo": [2.65, 2.65, 2.66, 2.68, 2.68, 2.69]}, "next_atom_beyond_those_A": 3.27, "Voronoi_volume_A3": 19.3, "Bader_charge_e": 0.13}, "top_over_its_two_ends_eV": {"r²SCAN": [1.35, 1.35]}, "top_over_the_lowest_form_eV": {"r²SCAN": 1.35}}], "lowest_route_in_any_direction": {"hops_in_a_repeat": 1, "repeat_A": 2.74, "highest_hop": 1, "migration_barrier_eV": {"r²SCAN": 1.35, "PBEsol": 1.24, "RPBE": 1.19}}}, {"defect": "the Mo interstitial", "searched": {"PET-MAD": {"starts": 39, "forms": 3, "paths": 282}, "r²SCAN": {"forms": 3, "paths": 6, "further_tops_looked_at": 29}}, "forms": [{"form": "A", "Mo_atom_farthest_off_a_site": {"neighbours_A": {"Mo": [2.22, 2.28, 2.49, 2.63, 2.63, 2.77, 2.78]}, "next_atom_beyond_those_A": 3.04, "Voronoi_volume_A3": 13.9, "from_the_nearest_Mo_site_A": 1.11, "Bader_charge_e": -0.23}, "host_atoms_well_off_their_sites": 2, "over_the_lowest_form_eV": {"r²SCAN": 0.0}}, {"form": "B", "Mo_atom_farthest_off_a_site": {"neighbours_A": {"Mo": [2.22, 2.28, 2.49, 2.63, 2.63, 2.77, 2.77]}, "next_atom_beyond_those_A": 3.03, "Voronoi_volume_A3": 13.9, "from_the_nearest_Mo_site_A": 1.11, "Bader_charge_e": -0.23}, "host_atoms_well_off_their_sites": 2, "over_the_lowest_form_eV": {"r²SCAN": 0.0}}], "formation_energy_eV": {"r²SCAN": 7.97, "PBEsol": 7.82, "RPBE": 7.41}, "main_hops": [{"hop": 1, "between_forms": ["A", "B"], "atoms_that_move_A": [["Mo", 0.72]], "Mo_at_the_top": {"neighbours_A": {"Mo": [2.25, 2.25, 2.54, 2.54, 2.7, 2.7, 2.85, 2.86]}, "next_atom_beyond_those_A": 3.25, "Voronoi_volume_A3": 13.9, "Bader_charge_e": -0.26}, "top_over_its_two_ends_eV": {"r²SCAN": [0.07, 0.07]}, "top_over_the_lowest_form_eV": {"r²SCAN": 0.07}}], "lowest_route_in_any_direction": {"hops_in_a_repeat": 2, "repeat_A": 5.46, "highest_hop": 1, "migration_barrier_eV": {"r²SCAN": 0.07, "PBEsol": 0.05, "RPBE": 0.06}}}], "at_the_boundary": [{"defect": "the Mo vacancy", "searched": {"PET-MAD": {"starts": 49, "forms": 24, "paths": 113}, "r²SCAN": {"forms": 8, "paths": 5, "further_tops_looked_at": 16}}, "forms": [{"form": "A", "emptiest_Mo_site_before_it_was_emptied": {"height_A": 0.89, "neighbours_A": {"Mo": [2.59, 2.62, 2.63, 2.63, 2.64, 2.64, 2.76, 2.81, 2.97, 3.21, 3.21]}, "next_atom_beyond_those_A": 3.73, "Voronoi_volume_A3": 15.7}, "nearest_atom_to_that_site_now_A": 2.08, "host_atoms_well_off_their_sites": 1, "over_the_lowest_form_eV": {"r²SCAN": 0.0}}, {"form": "B", "emptiest_Mo_site_before_it_was_emptied": {"height_A": 0.49, "neighbours_A": {"Mo": [2.55, 2.56, 2.62, 2.63, 2.63, 2.65, 2.65, 2.83, 2.92, 3.11, 3.11]}, "next_atom_beyond_those_A": 4.13, "Voronoi_volume_A3": 14.7}, "nearest_atom_to_that_site_now_A": 2.37, "over_the_lowest_form_eV": {"r²SCAN": 0.03}}, {"form": "C", "emptiest_Mo_site_before_it_was_emptied": {"height_A": 0.49, "neighbours_A": {"Mo": [2.55, 2.56, 2.62, 2.63, 2.63, 2.65, 2.65, 2.83, 2.92, 3.11, 3.11]}, "next_atom_beyond_those_A": 4.13, "Voronoi_volume_A3": 14.7}, "nearest_atom_to_that_site_now_A": 2.41, "host_atoms_well_off_their_sites": 1, "over_the_lowest_form_eV": {"r²SCAN": 0.03}}, {"form": "D", "emptiest_Mo_site_before_it_was_emptied": {"height_A": 0.89, "neighbours_A": {"Mo": [2.59, 2.62, 2.63, 2.63, 2.64, 2.64, 2.76, 2.81, 2.97, 3.21, 3.21]}, "next_atom_beyond_those_A": 3.73, "Voronoi_volume_A3": 15.7}, "nearest_atom_to_that_site_now_A": 2.16, "host_atoms_well_off_their_sites": 2, "over_the_lowest_form_eV": {"r²SCAN": 0.18}}, {"form": "E", "emptiest_Mo_site_before_it_was_emptied": {"height_A": 2.27, "neighbours_A": {"Mo": [2.64, 2.64, 2.64, 2.68, 2.71, 2.71, 2.83, 2.92, 3.07, 3.17, 3.17, 3.19, 3.19]}, "next_atom_beyond_those_A": 3.83, "Voronoi_volume_A3": 16.2}, "nearest_atom_to_that_site_now_A": 1.48, "host_atoms_well_off_their_sites": 3, "over_the_lowest_form_eV": {"r²SCAN": 0.29}}, {"form": "F", "emptiest_Mo_site_before_it_was_emptied": {"height_A": 3.15, "neighbours_A": {"Mo": [2.64, 2.7, 2.73, 2.73, 2.73, 2.75, 2.75, 2.78, 3.12, 3.12, 3.15, 3.15, 3.17]}, "next_atom_beyond_those_A": 4.21, "Voronoi_volume_A3": 15.9}, "nearest_atom_to_that_site_now_A": 2.45, "over_the_lowest_form_eV": {"r²SCAN": 2.11}}], "formation_energy_eV": {"r²SCAN": 1.06, "PBEsol": 0.99, "RPBE": 0.98}, "main_hops": [{"hop": 1, "between_forms": ["A", "B"], "atoms_that_move_A": [["Mo", 2.18], ["Mo", 0.89]], "Mo_at_the_top": {"height_A": 0.2, "neighbours_A": {"Mo": [2.38, 2.4]}, "next_atom_beyond_those_A": 2.72, "Voronoi_volume_A3": 17.3, "Bader_charge_e": -0.07}, "top_over_its_two_ends_eV": {"r²SCAN": [0.58, 0.56]}, "top_over_the_lowest_form_eV": {"r²SCAN": 0.58}}, {"hop": 2, "between_forms": ["A", "E"], "atoms_that_move_A": [["Mo", 2.35], ["Mo", 1.35], ["Mo", 0.94]], "Mo_at_the_top": {"height_A": 1.72, "neighbours_A": {"Mo": [2.38, 2.42, 2.66, 2.66, 2.86, 2.89]}, "next_atom_beyond_those_A": 3.13, "Voronoi_volume_A3": 17.3, "Bader_charge_e": -0.08}, "top_over_its_two_ends_eV": {"r²SCAN": [1.06, 0.77]}, "top_over_the_lowest_form_eV": {"r²SCAN": 1.06}}, {"hop": 3, "between_forms": ["F", "B"], "atoms_that_move_A": [["Mo", 2.51], ["Mo", 2.35]], "Mo_at_the_top": {"height_A": 1.1, "neighbours_A": {"Mo": [2.55, 2.74, 2.74, 2.78, 2.78, 2.95, 2.95, 3.04, 3.08, 3.24, 3.28, 3.35, 3.35]}, "next_atom_beyond_those_A": 4.04, "Voronoi_volume_A3": 18.5, "Bader_charge_e": 0.03}, "top": "Its higher end, as no barrier was found between the two.", "top_over_its_two_ends_eV": {"r²SCAN": [0.0, 2.08]}, "top_over_the_lowest_form_eV": {"r²SCAN": 2.11}}, {"hop": 4, "between_forms": ["F", "E"], "atoms_that_move_A": [["Mo", 1.26], ["Mo", 1.05], ["Mo", 1.05]], "Mo_at_the_top": {"height_A": 2.25, "neighbours_A": {"Mo": [2.66, 2.66, 2.68, 2.68, 2.77, 2.84, 3.01, 3.06, 3.09, 3.09, 3.32]}, "next_atom_beyond_those_A": 3.32, "Voronoi_volume_A3": 18.6, "Bader_charge_e": 0.08}, "top": "Its higher end, as no barrier was found between the two.", "top_over_its_two_ends_eV": {"r²SCAN": [0.0, 1.81]}, "top_over_the_lowest_form_eV": {"r²SCAN": 2.11}}], "lowest_route_along_[1-10]": {"hops_in_a_repeat": 2, "repeat_A": {"[1-10]": 4.46, "[33-1]": 0.0}, "highest_hop": 1, "migration_barrier_eV": {"r²SCAN": 0.58, "PBEsol": 0.56, "RPBE": 0.56}}, "lowest_route_along_[33-1]": {"hops_in_a_repeat": 4, "repeat_A": {"[1-10]": 4.46, "[33-1]": 6.87}, "highest_hop": 4, "migration_barrier_eV": {"r²SCAN": 2.11, "PBEsol": 2.09, "RPBE": 1.9}}}, {"defect": "the Mo interstitial", "searched": {"PET-MAD": {"starts": 175, "forms": 15, "paths": 234}, "r²SCAN": {"forms": 9, "paths": 3, "further_tops_looked_at": 26}}, "forms": [{"form": "A", "Mo_atom_farthest_off_a_site": {"height_A": 0.5, "neighbours_A": {"Mo": [2.46, 2.54, 2.55, 2.59, 2.73, 2.82, 2.82, 3.08]}, "next_atom_beyond_those_A": 3.13, "Voronoi_volume_A3": 16.2, "from_the_nearest_Mo_site_A": 1.34, "Bader_charge_e": -0.0}, "host_atoms_well_off_their_sites": 2, "over_the_lowest_form_eV": {"r²SCAN": 0.0}}, {"form": "B", "Mo_atom_farthest_off_a_site": {"height_A": 0.98, "neighbours_A": {"Mo": [2.47, 2.53, 2.55, 2.61, 2.73, 2.77, 2.87, 3.04]}, "next_atom_beyond_those_A": 3.19, "Voronoi_volume_A3": 16.3, "from_the_nearest_Mo_site_A": 1.41, "Bader_charge_e": 0.0}, "host_atoms_well_off_their_sites": 2, "over_the_lowest_form_eV": {"r²SCAN": 0.2}}, {"form": "C", "Mo_atom_farthest_off_a_site": {"height_A": 1.02, "neighbours_A": {"Mo": [2.47, 2.53, 2.55, 2.58, 2.73, 2.77, 2.87, 3.06]}, "next_atom_beyond_those_A": 3.13, "Voronoi_volume_A3": 16.2, "from_the_nearest_Mo_site_A": 1.4, "Bader_charge_e": -0.01}, "host_atoms_well_off_their_sites": 3, "over_the_lowest_form_eV": {"r²SCAN": 0.22}}, {"form": "D", "Mo_atom_farthest_off_a_site": {"height_A": 2.04, "neighbours_A": {"Mo": [2.47, 2.52, 2.56, 2.62, 2.72, 2.75, 2.9, 3.01]}, "next_atom_beyond_those_A": 3.23, "Voronoi_volume_A3": 16.3, "from_the_nearest_Mo_site_A": 1.41, "Bader_charge_e": 0.01}, "host_atoms_well_off_their_sites": 4, "over_the_lowest_form_eV": {"r²SCAN": 0.4}}, {"form": "E", "Mo_atom_farthest_off_a_site": {"height_A": 0.7, "neighbours_A": {"Mo": [2.33, 2.56, 2.57, 2.58, 2.59, 2.67, 2.75]}, "next_atom_beyond_those_A": 3.1, "Voronoi_volume_A3": 15.4, "from_the_nearest_Mo_site_A": 1.74, "Bader_charge_e": -0.14}, "host_atoms_well_off_their_sites": 1, "over_the_lowest_form_eV": {"r²SCAN": 0.75}}, {"form": "F", "Mo_atom_farthest_off_a_site": {"height_A": 0.27, "neighbours_A": {"Mo": [2.36, 2.55, 2.57, 2.58, 2.59, 2.6, 2.7, 3.09, 3.1]}, "next_atom_beyond_those_A": 3.58, "Voronoi_volume_A3": 15.3, "from_the_nearest_Mo_site_A": 1.95, "Bader_charge_e": -0.18}, "host_atoms_well_off_their_sites": 1, "over_the_lowest_form_eV": {"r²SCAN": 0.77}}, {"form": "G", "Mo_atom_farthest_off_a_site": {"height_A": 0.6, "neighbours_A": {"Mo": [2.32, 2.57, 2.58, 2.59, 2.59, 2.71, 2.85]}, "next_atom_beyond_those_A": 3.12, "Voronoi_volume_A3": 15.8, "from_the_nearest_Mo_site_A": 1.64, "Bader_charge_e": -0.12}, "host_atoms_well_off_their_sites": 2, "over_the_lowest_form_eV": {"r²SCAN": 0.8}}, {"form": "H", "Mo_atom_farthest_off_a_site": {"height_A": 0.16, "neighbours_A": {"Mo": [2.32, 2.57, 2.58, 2.58, 2.6, 2.62, 2.83, 3.1, 3.11]}, "next_atom_beyond_those_A": 3.43, "Voronoi_volume_A3": 15.6, "from_the_nearest_Mo_site_A": 1.82, "Bader_charge_e": -0.16}, "host_atoms_well_off_their_sites": 2, "over_the_lowest_form_eV": {"r²SCAN": 1.03}}], "formation_energy_eV": {"r²SCAN": 0.41, "PBEsol": 0.32, "RPBE": 0.32}, "main_hops": [{"hop": 1, "between_forms": ["A", "B"], "atoms_that_move_A": [["Mo", 1.5], ["Mo", 1.39], ["Mo", 1.37]], "Mo_at_the_top": {"height_A": 0.51, "neighbours_A": {"Mo": [2.34, 2.35]}, "next_atom_beyond_those_A": 2.69, "Voronoi_volume_A3": 15.7, "Bader_charge_e": -0.11}, "top_over_its_two_ends_eV": {"r²SCAN": [0.74, 0.54]}, "top_over_the_lowest_form_eV": {"r²SCAN": 0.74}}, {"hop": 2, "between_forms": ["H", "F"], "atoms_that_move_A": [["Mo", 1.18]], "Mo_at_the_top": {"height_A": 0.99, "neighbours_A": {"Mo": [2.54, 2.83, 3.02, 3.06, 3.06, 3.09, 3.1, 3.14, 3.16, 3.29, 3.32, 3.33]}, "next_atom_beyond_those_A": 3.47, "Voronoi_volume_A3": 20.2, "Bader_charge_e": 0.17}, "top_over_its_two_ends_eV": {"r²SCAN": [0.14, 0.4]}, "top_over_the_lowest_form_eV": {"r²SCAN": 1.18}}, {"hop": 3, "between_forms": ["H", "F"], "atoms_that_move_A": [["Mo", 2.36], ["Mo", 2.35], ["Mo", 2.27]], "Mo_at_the_top": {"height_A": 2.09, "neighbours_A": {"Mo": [2.65, 2.66, 2.67, 2.85, 2.95, 2.99, 3.0, 3.06, 3.07]}, "next_atom_beyond_those_A": 3.33, "Voronoi_volume_A3": 18.3, "Bader_charge_e": 0.11}, "top_over_its_two_ends_eV": {"r²SCAN": [1.69, 1.95]}, "top_over_the_lowest_form_eV": {"r²SCAN": 2.72}}], "lowest_route_along_[1-10]": {"hops_in_a_repeat": 2, "repeat_A": {"[1-10]": 4.46, "[33-1]": 0.0}, "highest_hop": 1, "migration_barrier_eV": {"r²SCAN": 0.74, "PBEsol": 0.77, "RPBE": 0.77}}, "lowest_route_along_[33-1]": {"hops_in_a_repeat": 2, "repeat_A": {"[1-10]": 0.0, "[33-1]": 6.87}, "highest_hop": 3, "migration_barrier_eV": {"r²SCAN": 2.72, "PBEsol": 2.72, "RPBE": 2.62}}}], "result": {"in the perfect crystal": {"carried_in_r²SCAN_by": "the Mo vacancy", "activation_energy_eV": {"r²SCAN": 4.42, "PBEsol": 4.22, "RPBE": 3.95}}, "along [1-10]": {"carried_in_r²SCAN_by": "the Mo interstitial", "activation_energy_eV": {"r²SCAN": 1.15, "PBEsol": 1.08, "RPBE": 1.09}}, "along [33-1]": {"carried_in_r²SCAN_by": "the Mo interstitial", "activation_energy_eV": {"r²SCAN": 3.13, "PBEsol": 3.04, "RPBE": 2.87}}, "easiest_direction_less_the_perfect_crystal_eV": {"r²SCAN": -3.26, "PBEsol": -3.14, "RPBE": -2.86}, "agreement": "The methods agree on the sign. In r²SCAN, PBEsol and RPBE the activation energy is lower along the boundary. They span 0.40 eV, or 12% of the largest.", "log10_rates": {"about": "The common logarithm of (kT/h) exp(−E/kT), per second, with that activation energy as E. The prefactor is assumed, and entropies and correlation are left out, so it may be off by a few powers of ten.", "at_100_C": {"easiest direction": {"r²SCAN": -2.6, "PBEsol": -1.7, "RPBE": -1.8, "spread": 0.9}, "perfect crystal": {"r²SCAN": -46.8, "PBEsol": -44.1, "RPBE": -40.5, "spread": 6.3}}, "at_400_C": {"easiest direction": {"r²SCAN": 4.5, "PBEsol": 5.1, "RPBE": 5.0, "spread": 0.6}, "perfect crystal": {"r²SCAN": -19.9, "PBEsol": -18.4, "RPBE": -16.4, "spread": 3.5}}}}, "structures": {"of": "the Mo interstitial, at the boundary, relaxed in r²SCAN", "cell_A": [[4.4559, 6.867, 0.0], [-4.4559, 6.867, 0.0], [0.0, 0.0, 28.1964]], "boundary_at_z_A": 14.1, "symbols": "Mo Mo Mo Mo Mo Mo Mo Mo Mo Mo Mo Mo Mo Mo Mo Mo Mo Mo Mo Mo Mo Mo Mo Mo Mo Mo Mo Mo Mo Mo Mo Mo Mo Mo Mo Mo Mo Mo Mo Mo Mo Mo Mo Mo Mo Mo Mo Mo Mo Mo Mo Mo Mo Mo Mo Mo Mo Mo Mo Mo Mo Mo Mo Mo Mo Mo Mo Mo Mo Mo Mo Mo Mo Mo Mo Mo Mo Mo Mo Mo Mo Mo Mo Mo Mo Mo Mo Mo Mo Mo Mo Mo Mo Mo Mo Mo Mo Mo Mo Mo Mo Mo Mo Mo Mo Mo Mo Mo Mo", "lowest_form_A": [[1.11, 2.81, 0.49], [3.34, 4.98, 0.5], [1.11, 0.24, 1.03], [3.34, 2.45, 1.87], [3.34, 0.03, 26.59], [1.11, 4.84, 27.13], [3.34, 2.54, 27.31], [1.11, 9.68, 0.49], [3.34, 11.85, 0.5], [1.11, 7.11, 1.03], [3.34, 9.32, 1.87], [3.34, 6.89, 26.59], [1.11, 11.71, 27.13], [3.34, 9.41, 27.31], [1.11, 4.7, 2.19], [3.34, 6.81, 2.62], [1.11, 2.08, 3.3], [3.34, 4.3, 3.72], [1.11, 6.45, 4.2], [3.34, 1.75, 4.78], [1.12, 3.93, 5.25], [3.34, 6.1, 5.73], [1.11, 1.39, 6.28], [3.34, 3.57, 6.77], [1.11, 5.74, 7.27], [3.34, 1.04, 7.8], [1.12, 3.21, 8.3], [3.34, 5.39, 8.8], [1.12, 0.68, 9.31], [3.34, 2.86, 9.84], [1.12, 5.02, 10.28], [3.34, 0.34, 10.83], [1.12, 2.48, 11.36], [3.34, 4.73, 11.82], [0.99, 6.87, 12.34], [3.34, 2.09, 12.96], [1.07, 4.32, 13.18], [3.34, 4.09, 14.61], [0.12, -0.34, 14.6], [2.11, 6.53, 14.6], [1.07, 4.35, 16.05], [3.34, 2.15, 16.34], [1.22, 0.04, 16.91], [3.34, 4.79, 17.41], [1.11, 2.54, 17.89], [3.34, 0.39, 18.4], [1.11, 5.08, 18.97], [3.34, 2.92, 19.41], [1.11, 0.75, 19.94], [3.34, 5.45, 20.44], [1.12, 3.29, 20.96], [3.34, 1.11, 21.44], [1.12, 5.82, 22.0], [3.34, 3.65, 22.48], [1.12, 1.48, 22.97], [3.34, 6.18, 23.5], [1.12, 4.03, 24.02], [3.34, 1.82, 24.45], [1.11, 6.55, 25.07], [3.34, 4.42, 25.53], [1.11, 2.18, 25.94], [1.12, 11.57, 2.19], [3.34, 13.68, 2.62], [1.11, 8.95, 3.3], [3.34, 11.17, 3.72], [1.11, 13.32, 4.2], [3.34, 8.61, 4.78], [1.11, 10.8, 5.25], [3.34, 12.97, 5.73], [1.12, 8.26, 6.28], [3.34, 10.43, 6.77], [1.11, 12.61, 7.27], [3.34, 7.9, 7.81], [1.11, 10.08, 8.3], [3.34, 12.24, 8.78], [1.12, 7.55, 9.31], [3.34, 9.7, 9.84], [1.12, 11.89, 10.28], [3.34, 7.19, 10.87], [1.11, 9.35, 11.36], [3.34, 11.54, 11.77], [1.24, 13.74, 12.34], [3.34, 8.83, 12.98], [1.15, 11.18, 13.18], [3.34, 10.85, 14.6], [1.05, 8.84, 14.62], [3.34, 13.45, 15.1], [1.16, 11.21, 16.04], [3.34, 8.88, 16.28], [1.01, 6.91, 16.91], [3.34, 11.58, 17.46], [1.12, 9.41, 17.89], [3.34, 7.25, 18.39], [1.12, 11.94, 18.97], [3.34, 9.76, 19.41], [1.12, 7.61, 19.94], [3.34, 12.31, 20.45], [1.11, 10.15, 20.96], [3.34, 7.97, 21.44], [1.11, 12.69, 22.0], [3.34, 10.51, 22.47], [1.11, 8.35, 22.98], [3.34, 13.05, 23.5], [1.11, 10.89, 24.02], [3.34, 8.69, 24.44], [1.11, 13.42, 25.07], [3.34, 11.28, 25.53], [1.11, 9.04, 25.94], [1.18, 1.97, 14.62]], "top_of_the_easiest_route_A": [[1.11, 2.81, 0.49], [3.34, 4.98, 0.5], [1.11, 0.24, 1.03], [3.34, 2.45, 1.87], [3.34, 0.03, 26.59], [1.11, 4.84, 27.13], [3.34, 2.54, 27.31], [1.11, 9.68, 0.49], [3.34, 11.85, 0.5], [1.11, 7.11, 1.03], [3.34, 9.32, 1.87], [3.34, 6.89, 26.59], [1.11, 11.71, 27.13], [3.34, 9.41, 27.31], [1.14, 4.69, 2.19], [3.37, 6.79, 2.62], [1.15, 2.05, 3.3], [3.38, 4.27, 3.72], [1.16, 6.41, 4.2], [3.4, 1.69, 4.77], [1.18, 3.88, 5.25], [3.42, 6.04, 5.73], [1.2, 1.32, 6.28], [3.43, 3.5, 6.77], [1.21, 5.65, 7.27], [3.45, 0.95, 7.78], [1.22, 3.11, 8.29], [3.45, 5.28, 8.79], [1.24, 0.56, 9.33], [3.46, 2.72, 9.82], [1.24, 4.92, 10.28], [3.58, 0.2, 10.76], [1.23, 2.33, 11.35], [3.42, 4.5, 11.74], [1.23, 6.73, 12.55], [3.4, 1.95, 13.1], [1.14, 4.18, 13.17], [3.24, 4.12, 14.62], [-0.16, -0.47, 13.59], [2.92, 6.76, 15.46], [0.96, 4.53, 15.99], [3.21, 2.28, 16.35], [0.96, 0.17, 16.8], [3.2, 4.86, 17.47], [0.98, 2.66, 17.89], [3.19, 0.5, 18.39], [0.99, 5.2, 18.96], [3.22, 3.02, 19.42], [1.0, 0.84, 19.91], [3.24, 5.54, 20.46], [1.02, 3.37, 20.96], [3.25, 1.2, 21.44], [1.03, 5.9, 22.0], [3.27, 3.72, 22.48], [1.05, 1.55, 22.97], [3.28, 6.24, 23.5], [1.06, 4.08, 24.02], [3.3, 1.87, 24.44], [1.08, 6.58, 25.07], [3.31, 4.44, 25.54], [1.1, 2.2, 25.94], [1.14, 11.56, 2.19], [3.37, 13.66, 2.61], [1.15, 8.92, 3.3], [3.38, 11.14, 3.72], [1.16, 13.28, 4.2], [3.4, 8.56, 4.78], [1.18, 10.74, 5.25], [3.41, 12.91, 5.72], [1.2, 8.19, 6.28], [3.43, 10.35, 6.76], [1.21, 12.52, 7.27], [3.45, 7.8, 7.81], [1.22, 9.97, 8.3], [3.46, 12.13, 8.75], [1.26, 7.43, 9.32], [3.46, 9.59, 9.82], [1.24, 11.79, 10.28], [3.47, 7.06, 10.91], [1.22, 9.16, 11.36], [3.47, 11.39, 11.72], [1.8, 13.65, 12.38], [3.38, 8.88, 13.0], [1.15, 10.96, 13.12], [3.28, 11.1, 14.53], [1.04, 8.84, 14.68], [3.2, 13.61, 15.23], [0.98, 11.41, 15.95], [3.2, 9.2, 16.37], [0.9, 7.04, 16.9], [3.19, 11.74, 17.43], [0.98, 9.55, 17.89], [3.21, 7.38, 18.42], [0.99, 12.07, 18.93], [3.23, 9.89, 19.42], [1.0, 7.72, 19.93], [3.24, 12.42, 20.45], [1.02, 10.24, 20.95], [3.25, 8.06, 21.45], [1.03, 12.77, 21.99], [3.27, 10.59, 22.48], [1.05, 8.41, 22.97], [3.28, 13.11, 23.5], [1.06, 10.94, 24.02], [3.3, 8.74, 24.45], [1.08, 13.45, 25.07], [3.32, 11.31, 25.54], [1.1, 9.07, 25.94], [0.98, 1.96, 14.7]]}, "notes_on_the_results": {"doubts": ["For the Mo interstitial, at the boundary: at its highest point along [1-10] the two sides have sheared by 0.4 Å, which one defect couldn't do to a wide boundary, so that barrier may depend on the cell's width.", "For the Mo interstitial, at the boundary: its highest hop along [33-1] moves 3 atoms at once, by 7.0 Å in all, in a cell only 8.2 Å wide, so its barrier may depend on that width."]}, "run_times": ["search for forms and paths on the learned potential PET-MAD, 3 runs (107 to 129 atoms): 23 to 1,355 s each on 16 vCPUs (AMD EPYC).", "r²SCAN relaxations of forms, paths and saddles in the DFT code, 59 runs (107 to 129 atoms): 33 to 8,907 s each on 8 vCPUs (AMD EPYC, AMD EPYC 9755, Intel Xeon).", "search for forms and paths on the learned potential PET-MAD, 31 runs (107 to 129 atoms): 2 to 1,625 s each on 8 vCPUs (AMD EPYC, Intel Xeon).", "r²SCAN single point, with a search for lower electronic states, in the DFT code, 21 runs (107 to 127 atoms): 30 to 42 s each on one H200.", "PBEsol stresses of the perfect crystal, for its lattice, in the DFT code (1 atoms): 5 s on 16 vCPUs (AMD EPYC).", "PBEsol single point, with a search for lower electronic states, in the DFT code, 8 runs (107 to 109 atoms): 411 to 574 s each on 8 vCPUs (AMD EPYC, Intel Xeon).", "RPBE stresses of the perfect crystal, for its lattice, in the DFT code (1 atoms): 4 s on 16 vCPUs (AMD EPYC).", "RPBE single point, with a search for lower electronic states, in the DFT code, 8 runs (107 to 109 atoms): 448 to 845 s each on 8 vCPUs (AMD EPYC, Intel Xeon).", "r²SCAN single point, with a search for lower electronic states, in the DFT code, 4 runs (127 to 129 atoms): 32 to 34 s each on one H100.", "PBEsol single point, with a search for lower electronic states, in the DFT code, 2 runs (127 atoms): 23 to 26 s each on one H200.", "RPBE single point, with a search for lower electronic states, in the DFT code, 4 runs (127 to 129 atoms): 17 to 18 s each on one H100.", "RPBE single point, with a search for lower electronic states, in the DFT code (127 atoms): 15 s on one H200.", "r²SCAN relaxations of forms, paths and saddles in the DFT code, 2 runs (129 atoms): 15 to 31 s each on one H100.", "PBEsol single point, with a search for lower electronic states, in the DFT code, 3 runs (129 atoms): 21 s each on one H100.", "r²SCAN single point, with a search for lower electronic states, in the DFT code (128 atoms): 265 s on 16 vCPUs (AMD EPYC).", "PBEsol single point, with a search for lower electronic states, in the DFT code (128 atoms): 143 s on 16 vCPUs (AMD EPYC).", "RPBE single point, with a search for lower electronic states, in the DFT code (128 atoms): 108 s on 16 vCPUs (AMD EPYC)."]}